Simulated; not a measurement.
{"series": "Fe clusters on bare wurtzite ZnO(10-10)", "what_changes": "the number of atoms", "about": "These values are gathered from the members' own records, and the series may have further members that aren't given here. A pair of members is compared in the methods that have both. The methods disagree on it if two put it in opposite orders, each by more than any stated margin, and it's otherwise too close to tell if one is within that margin. Signs are counted likewise. A percentage is null where the mean size is within the margin. Agreement between methods doesn't show that they're right.", "quantities": [{"quantity": "binding of the last atom, against a lone adatom, in eV", "methods_and_checks": ["Slab DFT in our DFT code, on the lowest flat and heaped clusters that a search with learned potentials and DFT found. Each semilocal method relaxed those, and any hybrid's or VASP's values are single points. A positive binding is a gain. One that breaks or much stretches a bond of the slab counts as reacted, and is used only where no other was found, or where most clusters react. A cluster is heaped if an atom sits on top of others, or stands over 1.2 Å above one and clearly further from the slab, so an upright one counts. Any other is called flat, and can be tilted, puckered or even three-dimensional. Either may be a saddle. This method missed our own marks against measurements. In r²SCAN+rVV10, dimers' binding on metals had a median error of 47% (0.09 eV; always guessing the measured median gives 34%), too strong in 6 of 14, with the right sign in 10 of 11 changes over 0.1 eV. Lone atoms' binding, nearly all on metals, had a median error of 26% (0.53 eV; always guessing the measured median gives 15%), too strong in 21 of 26, with the right sign in 48 of 62 changes over 0.1 eV. Whether the flat cluster of six is the lower gave the observed wetting in 50 of 59 pairs, and wrongly said 'wets' in 9 and 'does not wet' in 0, while guessing that metals alone are wetted gets 50. No nitride, silica or passivated face was among these. The search can miss a form's lowest cluster, and the slab, its mesh or a sheet's cell can be too small. A search of twice the effort from another seed, on 25 random pairs whose surface mostly stays intact, ended over 0.1 eV lower for 8 of 129 structures and as much higher for 1 (by at most 1.2 eV, or 11% of that one's binding against free atoms). It found 6 forms that the first hadn't, and missed 3. With a denser mesh (and a metal one layer thicker) or a wider sheet, the binding per atom of 12 clusters of four against free atoms moved by at most 0.09 eV (2%). Heaped less flat moved by at most 0.11 eV (10% of its mean size), but for one case whose new search missed the lowest heap, by 2.0 eV."], "members": [{"member": "2 atoms", "note": "A reacted structure lies 0.6 eV lower in r²SCAN+rVV10. In PBEsol and rev-vdW-DF2 its lone adatom is another, from a wider search. Its own record lists doubts.", "r²SCAN+rVV10": 0.54, "PBEsol": 0.48, "rev-vdW-DF2": 0.43, "HSE06+D3(BJ)": 0.09}, {"member": "3 atoms", "note": "A reacted structure lies 0.5 eV lower in r²SCAN+rVV10. In PBEsol and rev-vdW-DF2 its lone adatom is another, from a wider search. Its own record lists doubts.", "r²SCAN+rVV10": 0.7, "PBEsol": 1.34, "rev-vdW-DF2": 1.38}, {"member": "4 atoms", "note": "Its flat form's atoms differ in height by 1.0 Å, so that form isn't a level layer. In PBEsol and rev-vdW-DF2 its lone adatom is another, from a wider search. Its own record lists doubts.", "r²SCAN+rVV10": 1.14, "PBEsol": 1.11, "rev-vdW-DF2": 1.02}, {"member": "5 atoms", "note": "In PBEsol and rev-vdW-DF2 its lone adatom is another, from a wider search. Its own record lists doubts.", "r²SCAN+rVV10": 1.13, "PBEsol": 1.54, "rev-vdW-DF2": 1.38}, {"member": "6 atoms", "note": "Its flat form's atoms differ in height by 1.0 Å, so that form isn't a level layer. A reacted structure lies 0.6 eV lower in r²SCAN+rVV10. In PBEsol and rev-vdW-DF2 its lone adatom is another, from a wider search. Its own record lists doubts.", "r²SCAN+rVV10": 0.94, "PBEsol": 0.99, "rev-vdW-DF2": 0.99}], "agreement": {"margin": 0.05, "all methods": {"on_each_member's_sign": {"agree": 5, "disagree": 0}, "on_each_pair's_order": {"agree": 5, "disagree": 2, "too_close_to_tell": 3}}, "PBEsol against r²SCAN+rVV10": {"on_each_member's_sign": {"agree": 5, "disagree": 0}, "on_each_pair's_order": {"agree": 7, "disagree": 2, "too_close_to_tell": 1}, "mean_difference": 0.202, "mean_absolute_difference_as_percent_of_the_mean_size": 26.7, "mean_absolute_difference_in_changes_between_members_as_percent_of_their_mean_size": 112.9}, "rev-vdW-DF2 against r²SCAN+rVV10": {"on_each_member's_sign": {"agree": 5, "disagree": 0}, "on_each_pair's_order": {"agree": 5, "disagree": 2, "too_close_to_tell": 3}, "mean_difference": 0.15, "mean_absolute_difference_as_percent_of_the_mean_size": 27.2, "mean_absolute_difference_in_changes_between_members_as_percent_of_their_mean_size": 120.2}}}, {"quantity": "energy per atom over the bulk metal, in eV", "methods_and_checks": ["Slab DFT in our DFT code, on the lowest flat and heaped clusters that a search with learned potentials and DFT found. Each semilocal method relaxed those, and any hybrid's or VASP's values are single points. A positive binding is a gain. One that breaks or much stretches a bond of the slab counts as reacted, and is used only where no other was found, or where most clusters react. A cluster is heaped if an atom sits on top of others, or stands over 1.2 Å above one and clearly further from the slab, so an upright one counts. Any other is called flat, and can be tilted, puckered or even three-dimensional. Either may be a saddle. This method missed our own marks against measurements. In r²SCAN+rVV10, dimers' binding on metals had a median error of 47% (0.09 eV; always guessing the measured median gives 34%), too strong in 6 of 14, with the right sign in 10 of 11 changes over 0.1 eV. Lone atoms' binding, nearly all on metals, had a median error of 26% (0.53 eV; always guessing the measured median gives 15%), too strong in 21 of 26, with the right sign in 48 of 62 changes over 0.1 eV. Whether the flat cluster of six is the lower gave the observed wetting in 50 of 59 pairs, and wrongly said 'wets' in 9 and 'does not wet' in 0, while guessing that metals alone are wetted gets 50. No nitride, silica or passivated face was among these. The search can miss a form's lowest cluster, and the slab, its mesh or a sheet's cell can be too small. A search of twice the effort from another seed, on 25 random pairs whose surface mostly stays intact, ended over 0.1 eV lower for 8 of 129 structures and as much higher for 1 (by at most 1.2 eV, or 11% of that one's binding against free atoms). It found 6 forms that the first hadn't, and missed 3. With a denser mesh (and a metal one layer thicker) or a wider sheet, the binding per atom of 12 clusters of four against free atoms moved by at most 0.09 eV (2%). Heaped less flat moved by at most 0.11 eV (10% of its mean size), but for one case whose new search missed the lowest heap, by 2.0 eV."], "members": [{"member": "2 atoms", "note": "A reacted structure lies 0.6 eV lower in r²SCAN+rVV10. In PBEsol and rev-vdW-DF2 its lone adatom is another, from a wider search. Its own record lists doubts.", "r²SCAN+rVV10": 1.99, "PBEsol": 2.4, "rev-vdW-DF2": 2.19}, {"member": "3 atoms", "note": "A reacted structure lies 0.5 eV lower in r²SCAN+rVV10. In PBEsol and rev-vdW-DF2 its lone adatom is another, from a wider search. Its own record lists doubts.", "r²SCAN+rVV10": 1.84, "PBEsol": 2.03, "rev-vdW-DF2": 1.8}, {"member": "4 atoms", "note": "Its flat form's atoms differ in height by 1.0 Å, so that form isn't a level layer. In PBEsol and rev-vdW-DF2 its lone adatom is another, from a wider search. Its own record lists doubts.", "r²SCAN+rVV10": 1.66, "PBEsol": 1.9, "rev-vdW-DF2": 1.69}, {"member": "5 atoms", "note": "In PBEsol and rev-vdW-DF2 its lone adatom is another, from a wider search. Its own record lists doubts.", "r²SCAN+rVV10": 1.56, "PBEsol": 1.74, "rev-vdW-DF2": 1.56}, {"member": "6 atoms", "note": "Its flat form's atoms differ in height by 1.0 Å, so that form isn't a level layer. A reacted structure lies 0.6 eV lower in r²SCAN+rVV10. In PBEsol and rev-vdW-DF2 its lone adatom is another, from a wider search. Its own record lists doubts.", "r²SCAN+rVV10": 1.52, "PBEsol": 1.73, "rev-vdW-DF2": 1.53}], "agreement": {"margin": 0.04, "all methods": {"on_each_member's_sign": {"agree": 5, "disagree": 0}, "on_each_pair's_order": {"agree": 9, "disagree": 0, "too_close_to_tell": 1}}, "PBEsol against r²SCAN+rVV10": {"on_each_member's_sign": {"agree": 5, "disagree": 0}, "on_each_pair's_order": {"agree": 9, "disagree": 0, "too_close_to_tell": 1}, "mean_difference": 0.246, "mean_absolute_difference_as_percent_of_the_mean_size": 14.4, "mean_absolute_difference_in_changes_between_members_as_percent_of_their_mean_size": 41.8}, "rev-vdW-DF2 against r²SCAN+rVV10": {"on_each_member's_sign": {"agree": 5, "disagree": 0}, "on_each_pair's_order": {"agree": 9, "disagree": 0, "too_close_to_tell": 1}, "mean_difference": 0.04, "mean_absolute_difference_as_percent_of_the_mean_size": 3.3, "mean_absolute_difference_in_changes_between_members_as_percent_of_their_mean_size": 41.8}}}, {"quantity": "heaped less flat, for the whole cluster (positive if flat is lower), in eV", "methods_and_checks": ["Slab DFT in our DFT code, on the lowest flat and heaped clusters that a search with learned potentials and DFT found. Each semilocal method relaxed those, and any hybrid's or VASP's values are single points. A positive binding is a gain. One that breaks or much stretches a bond of the slab counts as reacted, and is used only where no other was found, or where most clusters react. A cluster is heaped if an atom sits on top of others, or stands over 1.2 Å above one and clearly further from the slab, so an upright one counts. Any other is called flat, and can be tilted, puckered or even three-dimensional. Either may be a saddle. This method missed our own marks against measurements. In r²SCAN+rVV10, dimers' binding on metals had a median error of 47% (0.09 eV; always guessing the measured median gives 34%), too strong in 6 of 14, with the right sign in 10 of 11 changes over 0.1 eV. Lone atoms' binding, nearly all on metals, had a median error of 26% (0.53 eV; always guessing the measured median gives 15%), too strong in 21 of 26, with the right sign in 48 of 62 changes over 0.1 eV. Whether the flat cluster of six is the lower gave the observed wetting in 50 of 59 pairs, and wrongly said 'wets' in 9 and 'does not wet' in 0, while guessing that metals alone are wetted gets 50. No nitride, silica or passivated face was among these. The search can miss a form's lowest cluster, and the slab, its mesh or a sheet's cell can be too small. A search of twice the effort from another seed, on 25 random pairs whose surface mostly stays intact, ended over 0.1 eV lower for 8 of 129 structures and as much higher for 1 (by at most 1.2 eV, or 11% of that one's binding against free atoms). It found 6 forms that the first hadn't, and missed 3. With a denser mesh (and a metal one layer thicker) or a wider sheet, the binding per atom of 12 clusters of four against free atoms moved by at most 0.09 eV (2%). Heaped less flat moved by at most 0.11 eV (10% of its mean size), but for one case whose new search missed the lowest heap, by 2.0 eV."], "members": [{"member": "3 atoms", "note": "A reacted structure lies 0.5 eV lower in r²SCAN+rVV10. In PBEsol and rev-vdW-DF2 its lone adatom is another, from a wider search. Its own record lists doubts.", "r²SCAN+rVV10": 0.85, "PBEsol": 1.04, "rev-vdW-DF2": 0.9}, {"member": "4 atoms", "note": "Its flat form's atoms differ in height by 1.0 Å, so that form isn't a level layer. In PBEsol and rev-vdW-DF2 its lone adatom is another, from a wider search. Its own record lists doubts.", "r²SCAN+rVV10": 0.29, "PBEsol": 0.02, "rev-vdW-DF2": 0.01, "HSE06+D3(BJ)": 0.64}, {"member": "5 atoms", "note": "In PBEsol and rev-vdW-DF2 its lone adatom is another, from a wider search. Its own record lists doubts.", "r²SCAN+rVV10": 0.35, "PBEsol": -0.17, "rev-vdW-DF2": -0.1}, {"member": "6 atoms", "note": "Its flat form's atoms differ in height by 1.0 Å, so that form isn't a level layer. A reacted structure lies 0.6 eV lower in r²SCAN+rVV10. In PBEsol and rev-vdW-DF2 its lone adatom is another, from a wider search. Its own record lists doubts.", "r²SCAN+rVV10": -0.05, "PBEsol": 0.08, "rev-vdW-DF2": 0.12, "HSE06+D3(BJ)": 0.15}], "agreement": {"margin": 0.05, "all methods": {"on_each_member's_sign": {"agree": 1, "disagree": 1, "too_close_to_tell": 2}, "on_each_pair's_order": {"agree": 3, "disagree": 3}}, "PBEsol against r²SCAN+rVV10": {"on_each_member's_sign": {"agree": 1, "disagree": 1, "too_close_to_tell": 2}, "on_each_pair's_order": {"agree": 3, "disagree": 3}, "mean_difference": -0.117, "mean_absolute_difference_as_percent_of_the_mean_size": 72.1, "mean_absolute_difference_in_changes_between_members_as_percent_of_their_mean_size": 91.7}, "rev-vdW-DF2 against r²SCAN+rVV10": {"on_each_member's_sign": {"agree": 1, "disagree": 1, "too_close_to_tell": 2}, "on_each_pair's_order": {"agree": 3, "disagree": 3}, "mean_difference": -0.127, "mean_absolute_difference_as_percent_of_the_mean_size": 61.7, "mean_absolute_difference_in_changes_between_members_as_percent_of_their_mean_size": 79.3}, "HSE06+D3(BJ) against r²SCAN+rVV10": {"on_each_member's_sign": {"agree": 1, "disagree": 0, "too_close_to_tell": 1}, "on_each_pair's_order": {"agree": 1, "disagree": 0}, "mean_difference": 0.275, "mean_absolute_difference_as_percent_of_the_mean_size": 161.8, "mean_absolute_difference_in_changes_between_members_as_percent_of_their_mean_size": 44.1}}}]}